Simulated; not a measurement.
{"series": "Adsorption of the compounds SiX4 on amorphous HfO₂ with 6.7 F per nm²", "what_changes": "the ligands", "about": "These values are gathered from the members' own records, and the series may have further members that aren't given here. A pair of members is compared in the methods that have both. The methods disagree on it if two put it in opposite orders, each by more than any stated margin, and it's otherwise too close to tell if one is within that margin. Signs are counted likewise. A percentage is null where the mean size is within the margin. Agreement between methods doesn't show that they're right.", "quantities": [{"quantity": "adsorption energy, in eV", "methods_and_checks": ["Plane-wave PAW DFT, with one adsorbate in a periodic slab's cell. A learned potential proposed the poses, r²SCAN+rVV10 relaxed the best, and the other functionals took its lowest structure, which they relaxed again on metals and left as it was elsewhere, so another form may be lower in them. Each value is for the lowest structure found in which the adsorbate stays whole, counted from the clean slab and the free adsorbate, and is negative for binding. A member that reacted in every start, or in effect in its lowest structure, is missing. Reactions weren't searched for and no barrier was calculated, so a member with no remark on a lower product may be only metastable too. Members can also differ in their cell, as each one's coverage shows, and unlike surfaces in their slab's thickness and in how fully they're ended."], "members": [{"member": "SiH4", "note": "0.8 per nm²; H partly bonded to the surface's Hf at 2.50 Å, reaching below the outermost atoms; counted from a metastable form of the clean slab; its class is unchecked against measurements", "r²SCAN+rVV10": -0.48, "rev-vdW-DF2": -0.39, "RPBE-D3": -0.44, "HSE06-D3": -0.57, "ωB97M-V": -0.53}, {"member": "SiF4", "note": "0.8 per nm²; F bonded to the surface's Hf at 2.15 Å, with 2 Hf–O bonds of the slab opened, reaching below the outermost atoms; counted from a metastable form of the clean slab; its class is unchecked against measurements", "r²SCAN+rVV10": -1.09, "rev-vdW-DF2": -0.61, "RPBE-D3": -0.21, "HSE06-D3": -0.9, "ωB97M-V": -1.09}, {"member": "SiCl4", "note": "0.8 per nm²; Cl bonded to the surface's Hf at 3.03 Å, reaching below the outermost atoms; counted from a metastable form of the clean slab; the search also met a lower product of a reaction, at -1.38 eV in r²SCAN+rVV10; its class is unchecked against measurements", "r²SCAN+rVV10": -0.76, "rev-vdW-DF2": -0.6, "RPBE-D3": -0.64, "HSE06-D3": -0.94, "ωB97M-V": -0.83}, {"member": "SiMe4", "note": "0.8 per nm²; C partly bonded to the surface's Hf at 2.94 Å, reaching below the outermost atoms; counted from a metastable form of the clean slab; its class is unchecked against measurements", "r²SCAN+rVV10": -0.67, "rev-vdW-DF2": -0.53, "RPBE-D3": -0.65, "HSE06-D3": -0.83, "ωB97M-V": -0.72}, {"member": "Si(OEt)4", "note": "0.8 per nm²; O bonded to the surface's Hf at 2.31 Å, reaching below the outermost atoms; counted from a metastable form of the clean slab; its class is unchecked against measurements", "r²SCAN+rVV10": -2.42, "rev-vdW-DF2": -1.99, "RPBE-D3": -1.87, "HSE06-D3": -2.4, "ωB97M-V": -2.52}], "agreement": {"margin": 0.05, "all methods": {"on_each_member's_sign": {"agree": 5, "disagree": 0}, "on_each_pair's_order": {"agree": 6, "disagree": 3, "too_close_to_tell": 1}}, "rev-vdW-DF2 against r²SCAN+rVV10": {"on_each_member's_sign": {"agree": 5, "disagree": 0}, "on_each_pair's_order": {"agree": 9, "disagree": 0, "too_close_to_tell": 1}, "mean_difference": 0.26, "mean_absolute_difference_as_percent_of_the_mean_size": 24.0, "mean_absolute_difference_in_changes_between_members_as_percent_of_their_mean_size": 24.9}, "RPBE-D3 against r²SCAN+rVV10": {"on_each_member's_sign": {"agree": 5, "disagree": 0}, "on_each_pair's_order": {"agree": 6, "disagree": 3, "too_close_to_tell": 1}, "mean_difference": 0.322, "mean_absolute_difference_as_percent_of_the_mean_size": 29.7, "mean_absolute_difference_in_changes_between_members_as_percent_of_their_mean_size": 51.9}, "HSE06-D3 against r²SCAN+rVV10": {"on_each_member's_sign": {"agree": 5, "disagree": 0}, "on_each_pair's_order": {"agree": 9, "disagree": 0, "too_close_to_tell": 1}, "mean_difference": -0.044, "mean_absolute_difference_as_percent_of_the_mean_size": 11.8, "mean_absolute_difference_in_changes_between_members_as_percent_of_their_mean_size": 21.4}, "ωB97M-V against r²SCAN+rVV10": {"on_each_member's_sign": {"agree": 5, "disagree": 0}, "on_each_pair's_order": {"agree": 10, "disagree": 0}, "mean_difference": -0.054, "mean_absolute_difference_as_percent_of_the_mean_size": 5.0, "mean_absolute_difference_in_changes_between_members_as_percent_of_their_mean_size": 5.1}}}]}